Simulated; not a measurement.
{"series": "Core-level shifts of the host's atoms around a guest on a site of Ga next to Ca on a site of Ga in β-Ga₂O₃", "what_changes": "the guest and the charge, and with them at times the shape or the kind of site", "about": "These values are gathered from the members' own records, and the series may have further members that aren't given here. A pair of members is compared in the methods that have both. The methods disagree on it if two put it in opposite orders, each by more than any stated margin, and it's otherwise too close to tell if one is within that margin. Signs are counted likewise. A percentage is null where the mean size is within the margin. Agreement between methods doesn't show that they're right.", "quantities": [{"quantity": "the O 1s shift of any O that is bonded to H, or else of the defect's own O, or else of the one whose bonds it changes most, or if our count of bonds finds none, of the one within 5.5 Å that has the largest initial-state shift, against its own site in the perfect crystal (or, if it's on none, the mean of the sites), in eV", "methods_and_checks": ["Each is a ΔSCF shift in VASP, with a whole core hole, on r²SCAN's structure in a cell of 170 sites, and is positive for a higher binding energy. A small v is a vacancy. This method missed its lab check: r²SCAN's shifts of hosts' atoms were a mean 56% off those measured for the same bonds at surfaces, at interfaces and in films, mostly too large at charged defects and too small at neutral ones, and its shifts of guests were 89% off. That of Si–H in silicon had the wrong sign, and no metal's line was checked."], "members": [{"member": "Al_Ga–Ca_Ga(-1)", "note": "The O is on or near a site of its own, 1.8 Å from the nearest part of the defect, and has 1 Ga at 1.80 Å, 1 Al at 1.82 Å and 1 Ca at 2.21 Å. The site of Ga that holds Ca is of kind 2 of 2, which has 6 O at 1.94 to 2.07 Å in the perfect crystal. The site of Ga that holds Al is of kind 2 of 2, which has 6 O at 1.94 to 2.07 Å in the perfect crystal.", "r²SCAN": -1.09, "HSE06": -1.12, "PBEsol": -1.06}, {"member": "Be_Ga–Ca_Ga(0)", "note": "The O is on or near a site of its own, 1.7 Å from the nearest part of the defect, and has 1 O at 1.51 Å, 1 Be at 1.72 Å, 1 Ga at 2.16 Å and 1 Ca at 2.40 Å. The site of Ga that holds Be is of kind 1 of 2, which has 4 O at 1.84 to 1.87 Å in the perfect crystal. The site of Ga that holds Ca is of kind 2 of 2, which has 6 O at 1.94 to 2.08 Å in the perfect crystal. With the hole the lowest empty level lies only 0.04 eV in r²SCAN and 0.03 eV in PBEsol above the highest filled one, at this k-point, and the far atoms feel only part of the charge that they do of a hole in the perfect crystal (66% in r²SCAN and 58% in PBEsol). So some charge may have fallen towards that hole, or another final state may lie close by, and this shift is less sure.", "r²SCAN": 1.98, "HSE06": 2.27, "PBEsol": 1.76}], "agreement": {"margin": 0.1, "all methods": {"on_each_member's_sign": {"agree": 2, "disagree": 0}, "on_each_pair's_order": {"agree": 1, "disagree": 0}}, "HSE06 against r²SCAN": {"on_each_member's_sign": {"agree": 2, "disagree": 0}, "on_each_pair's_order": {"agree": 1, "disagree": 0}, "mean_difference": 0.13, "mean_absolute_difference_as_percent_of_the_mean_size": 10.4, "mean_absolute_difference_in_changes_between_members_as_percent_of_their_mean_size": 10.4}, "PBEsol against r²SCAN": {"on_each_member's_sign": {"agree": 2, "disagree": 0}, "on_each_pair's_order": {"agree": 1, "disagree": 0}, "mean_difference": -0.095, "mean_absolute_difference_as_percent_of_the_mean_size": 8.1, "mean_absolute_difference_in_changes_between_members_as_percent_of_their_mean_size": 8.1}}}]}